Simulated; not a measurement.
{"material": "Fd-3m HfMo₂(111) on Fm-3m Mg₂Ge(111)", "family": "metals on semiconductors and insulators", "design": {"substrate": "Mg2Ge", "film": "HfMo2", "fit": 1}, "method": "One abrupt interface between two stoichiometric slabs in vacuum, at 0 K, with the film strained to the substrate. Each crystal was relaxed beforehand in r²SCAN+rVV10 in VASP. The learned potential PET-MAD ranked its faces and endings, and with D3 chose the arrangement, and but for a ferromagnet set the film's thinning and inner displacements and each slab's far face, which DFT holds as they are. r²SCAN+rVV10 in our DFT code (PAW, 480 eV, dipole correction) relaxed up to 6 Å on each side of the interface, and the same atoms of each slab alone, for up to three pairs of endings. The values are those of the pair with the highest work of separation less what its two cuts cost in the potential. Band edges are those of the unstrained bulk crystals in HSE06, plus any spin–orbit shift from r²SCAN in VASP, lined up by the atoms' potentials in each slab's middle, and followed to the interface along any field there.", "check_against_measurements": {"summary": "The barriers were compared with published measurements on 249 pairs, whatever face was measured and with a pair's two barriers related by its measured gap, and were 0.45 eV off for electrons and 0.53 for holes (root mean square), with the largest misses on wide gaps. Their differences between two substrates under one metal beat predicting none, though for electrons only narrowly without the gaps of over 5 eV, but those between two metals on one substrate didn't: they were 0.44 eV off against 0.38, though 70% of those measured at 0.2 eV or more had the right sign. The works were compared with those of 62 pairs, mostly from liquid drops on ceramics or glass and then raised by 28% (the median by which the solid metals' calculated surface energies exceed their liquids' measured surface tensions), and were 0.76 J/m² too high on average, most of all on nitrides, SiC and diamond, and their differences were worse than predicting none (1.04 against 0.54 J/m²). The dipole is unchecked. Where two metals' barriers were calculated to differ by 0.65 eV or more, the measured difference was typically a third of that, so a ranking of metals is the calculation's, and may not hold in real contacts. The 25 electron barriers that were calculated at 0.6 eV or less, with 1.5 eV or more for holes, were 0.5 eV too low on average. About a fifth of the library was added after this comparison: most of its magnets, ordered alloys and semimetals, every crystal of over 24 atoms, and those with Pr, Nd or a noble gas. Eleven electron barriers with those metals, seven of them Cr's, were then 0.77 eV off, or 0.43 without Cr on BN, which was 2.2 eV too low. Three more were stopped unfinished.", "properties": {"electron barrier": {"bar": "missed, with an error in a change of substrate of 0.63 eV, against a bar of 0.40 and 1.31 for predicting no change", "least_change_taken_as_resolved": "0.65 eV"}, "hole barrier": {"bar": "missed, with an error in a change of substrate of 0.80 eV, against a bar of 0.40 and 1.71 for predicting no change", "least_change_taken_as_resolved": "0.8 eV"}}, "failed": {"a barrier's change between two metals on one substrate": "an error of 0.44 eV, against a bar of 0.40 and 0.38 for predicting no change", "work of separation": "an error in a change of 1.04 J/m², against a bar of 0.45 and 0.54 for predicting no change"}}, "known_limit": "Against measurements of liquid metals on crystals with a gap, this method's works of separation did worse than predicting no change. They are those of ideal, clean faces, and can be many times the measured ones, above all on diamond, SiC and nitrides. Where a line on other endings gives only their values, their warnings weren't printed. Such an ending may have a field, charge in its bands, next to no gap or rearranged atoms, as about half of those in a test of junctions did. Our DFT code often warns that a k-mesh, which is shifted off Γ, lacks the crystal's symmetry. For 107 bulk crystals with that warning, the HSE06 gaps were within 0.1 eV of VASP's. Its effect on the slabs is untested.", "warnings": ["Nothing tests whether the two crystals would react, or whether this interface could be grown. Other faces, endings or oxygen contents can give very different values."], "caution": "Some of these results are doubtful; see the notes after them.", "substrate": {"formula": "Mg2Ge", "space_group": "Fm-3m", "lattice_lengths_A": [6.343, 6.343, 6.343], "face": "(111)", "cells_in_the_ending": 1, "outer_planes_before_relaxing": "Mg, Ge at 0.9 Å, Mg at 1.8 Å", "hse06_gap_eV": 0.42, "spin_orbit_coupling_included": true, "bare_ionisation_energy_eV": 3.28, "bare_electron_affinity_eV": 2.86}, "film": {"formula": "HfMo2", "space_group": "Fd-3m", "lattice_lengths_A": [7.535, 7.535, 7.535], "face": "(111)", "cells_in_the_ending": 1, "outer_planes_before_relaxing": "Mo₃, Hf at 1.6 Å, Mo at 2.2 Å, Hf at 2.7 Å", "bare_work_function_eV": 4.93}, "fit": "3 cells of HfMo₂(111) on 4 of Mg₂Ge(111), with [11-2] along [10-1], in 69.7 Å² and 138 atoms; the film is strained by −2.8% and −2.8% in the plane and +2.5% along its normal", "values": {"electron_barrier_eV": -0.01, "hole_barrier_eV": 0.43, "work_of_separation_J_per_m2": 2.56, "shortest_distance_across_A": 2.64, "interface_dipole_eV": 2.08}, "standard_errors": {"electron_barrier_eV": 0.2, "hole_barrier_eV": 0.2}, "definitions": {"electron_barrier_eV": "The substrate's conduction edge less the Fermi level.", "hole_barrier_eV": "The Fermi level less the substrate's valence edge.", "work_of_separation_J_per_m2": "The energy to part the interface into two relaxed slabs, with the film still strained.", "shortest_distance_across_A": "The shortest distance between an atom of the substrate and one of the film.", "interface_dipole_eV": "How far joining raises the film's levels against the substrate's, from where a common vacuum level puts them.", "standard_errors": "Rough allowances for tied endings, a field in a slab or charge in r²SCAN's bands. They aren't statistical, and leave out the method's own error."}, "search": ["the learned potential PET-MAD, with D3's dispersion, relaxed 30 placings of 3 pairs of endings, and has a work of separation of 2.67 J/m² for this one", "Mg₂Ge ends, before relaxing and in one cell of its face, in Mg, Ge at 0.9 Å, Mg at 1.8 Å", "HfMo₂ ends, before relaxing and in one cell of its face, in Mo₃, Hf at 1.6 Å, Mo at 2.2 Å, Hf at 2.7 Å"], "other_endings": ["in the same DFT with HfMo₂ ending in Hf, Mo₃ at 1.6 Å, which ranks 0.46 J/m² behind: electron barrier 0.06 eV, hole barrier 0.36 eV, dipole +0.02 eV and work of separation 2.31 J/m²"], "bonding": "shortest distance across 2.64 Å (Mo–Ge, the film's atom first); contacts within 1.17 times their covalent radii and 0.7 Å of both atoms' shortest: Mo–Ge 17.2 per nm² at 2.64–3.11 Å, Mo–Mg 34.4 per nm² at 2.87–3.15 Å, Hf–Mg 4.3 per nm² at 3.09–3.10 Å", "structure": {"cell_A": [[8.97, 0.0, 0.0], [-4.485, 7.768, 0.0], [0.0, 0.0, 50.4]], "symbols": "Mg Ge Mg Mg Ge Mg Mg Ge Mg Mg Ge Mg Mg Ge Mg Mg Ge Mg Mg Ge Mg Mg Ge Mg Mg Ge Mg Mg Ge Mg Mg Ge Mg Mg Ge Mg Mg Ge Mg Mg Ge Mg Mg Ge Mg Mg Ge Mg Mg Ge Mg Mg Ge Mg Mg Ge Mg Mg Ge Mg Mg Ge Mg Mg Ge Mg Mg Ge Mg Mg Ge Mg Mg Ge Mg Mg Ge Mg Mg Ge Mg Mg Ge Mg Hf Mo Hf Mo Mo Mo Hf Mo Hf Mo Mo Mo Hf Mo Hf Mo Mo Mo Hf Mo Hf Mo Mo Mo Hf Mo Hf Mo Mo Mo Hf Mo Hf Mo Mo Mo Hf Mo Hf Mo Mo Mo Hf Mo Hf Mo Mo Mo Hf Mo Hf Mo Mo Mo", "substrate_atoms": 84, "positions_from_the_learned_potential_A": [[-0.0, 2.59, 6.74], [4.48, 7.77, 7.44], [2.24, 1.3, 8.44], [-4.48, 7.77, 10.24], [2.24, 1.29, 11.18], [-0.0, 2.59, 12.08], [2.24, 1.29, 13.91], [0.0, 2.59, 14.83], [0.0, 0.0, 15.74], [0.0, 2.59, 17.57], [0.0, 0.0, 18.49], [2.24, 1.29, 19.41], [0.0, 0.0, 21.24], [2.24, 1.29, 22.15], [0.0, 2.59, 23.07], [2.24, 1.29, 24.9], [0.04, 2.55, 25.76], [4.44, 7.65, 27.08], [-0.53, 2.77, 28.24], [4.99, 6.79, 29.86], [2.25, 1.29, 29.6], [-2.24, 6.47, 6.74], [6.73, 3.88, 7.44], [0.0, 5.18, 8.44], [-2.24, 3.88, 10.24], [0.0, 5.18, 11.18], [-2.24, 6.47, 12.08], [-0.0, 5.18, 13.91], [-2.24, 6.47, 14.83], [-2.24, 3.88, 15.74], [-2.24, 6.47, 17.57], [-2.24, 3.88, 18.49], [-0.0, 5.18, 19.41], [-2.24, 3.88, 21.24], [0.0, 5.18, 22.15], [-2.24, 6.47, 23.07], [0.0, 5.18, 24.9], [-2.24, 6.53, 25.76], [6.73, 3.88, 26.04], [-2.13, 5.92, 28.24], [6.73, 3.88, 29.94], [-0.73, 6.42, 30.72], [4.48, 2.59, 6.74], [-0.0, 7.77, 7.44], [6.73, 1.3, 8.44], [0.0, 7.77, 10.24], [6.73, 1.29, 11.18], [4.48, 2.59, 12.08], [6.73, 1.29, 13.91], [4.48, 2.59, 14.83], [4.48, 0.0, 15.74], [4.48, 2.59, 17.57], [4.48, 0.0, 18.49], [6.73, 1.29, 19.41], [4.48, 0.0, 21.24], [6.73, 1.29, 22.15], [4.48, 2.59, 23.07], [6.73, 1.29, 24.9], [4.43, 2.57, 25.76], [4.61, 0.02, 27.08], [4.91, 2.95, 28.24], [5.1, 0.93, 29.87], [8.17, 1.31, 30.73], [2.24, 6.47, 6.74], [2.24, 3.88, 7.44], [4.49, 5.18, 8.44], [2.24, 3.88, 10.24], [4.48, 5.18, 11.18], [2.24, 6.47, 12.08], [4.48, 5.18, 13.91], [2.24, 6.47, 14.83], [2.24, 3.88, 15.74], [2.24, 6.47, 17.57], [2.24, 3.88, 18.49], [4.48, 5.18, 19.41], [2.24, 3.88, 21.24], [4.48, 5.18, 22.15], [2.24, 6.47, 23.07], [4.48, 5.18, 24.9], [2.24, 6.47, 26.0], [2.16, 3.98, 27.08], [2.25, 6.47, 29.45], [1.14, 3.94, 29.86], [3.78, 3.92, 30.72], [8.22, 1.29, 43.66], [2.24, 1.29, 43.22], [-3.73, 6.47, 42.67], [7.48, 2.58, 41.02], [0.75, 1.29, 41.02], [2.99, 7.76, 41.02], [5.23, 6.47, 39.35], [8.22, 1.29, 38.81], [2.24, 1.29, 38.26], [4.49, 7.76, 36.6], [-2.23, 6.47, 36.6], [0.0, 2.58, 36.61], [2.25, 1.29, 34.96], [-3.73, 6.47, 34.42], [8.22, 1.3, 33.86], [-2.98, 5.19, 32.15], [3.71, 6.49, 32.16], [1.5, 0.03, 32.17], [3.74, 3.88, 43.66], [6.73, 3.88, 43.22], [5.24, 1.29, 42.67], [2.99, 5.17, 41.02], [5.24, 3.88, 41.02], [2.99, 2.58, 41.02], [5.23, 1.29, 39.35], [3.74, 3.88, 38.81], [6.73, 3.88, 38.26], [4.49, 2.59, 36.61], [6.74, 1.29, 36.6], [4.49, 5.17, 36.6], [-2.24, 3.88, 34.94], [5.24, 1.29, 34.42], [3.75, 3.89, 33.86], [1.49, 7.72, 32.16], [3.71, 1.27, 32.17], [5.97, 2.58, 32.15], [-0.75, 6.47, 43.66], [2.24, 6.47, 43.22], [0.75, 3.88, 42.67], [-1.49, 7.76, 41.02], [0.75, 6.47, 41.02], [-1.49, 5.17, 41.02], [0.75, 3.88, 39.35], [-0.75, 6.47, 38.81], [2.24, 6.47, 38.26], [0.0, 5.17, 36.6], [2.25, 3.88, 36.6], [0.0, 7.76, 36.6], [2.25, 6.47, 34.95], [0.75, 3.88, 34.42], [-0.74, 6.46, 33.86], [1.53, 2.57, 32.17], [-0.74, 3.87, 32.15], [1.53, 5.19, 32.16]], "relaxed_positions_A": [[-0.0, 2.59, 6.74], [4.48, 7.77, 7.44], [2.24, 1.3, 8.44], [-4.48, 7.77, 10.24], [2.24, 1.29, 11.18], [0.0, 2.59, 12.08], [2.24, 1.29, 13.91], [0.0, 2.59, 14.83], [0.0, 0.0, 15.74], [0.0, 2.59, 17.57], [0.0, 0.0, 18.49], [2.24, 1.29, 19.41], [0.0, 0.0, 21.24], [2.24, 1.29, 22.15], [0.0, 2.59, 23.07], [2.24, 1.29, 24.9], [0.05, 2.56, 25.76], [4.45, 7.68, 27.07], [-0.5, 2.76, 28.28], [4.98, 6.81, 29.91], [2.22, 1.29, 29.59], [-2.24, 6.47, 6.74], [6.73, 3.88, 7.44], [0.0, 5.18, 8.44], [-2.24, 3.88, 10.24], [0.0, 5.18, 11.18], [-2.24, 6.47, 12.08], [0.0, 5.18, 13.91], [-2.24, 6.47, 14.83], [-2.24, 3.88, 15.74], [-2.24, 6.47, 17.57], [-2.24, 3.88, 18.49], [0.0, 5.18, 19.41], [-2.24, 3.88, 21.24], [0.0, 5.18, 22.15], [-2.24, 6.47, 23.07], [0.0, 5.18, 24.9], [-2.24, 6.53, 25.77], [6.73, 3.88, 26.12], [-2.13, 5.94, 28.28], [6.7, 3.85, 30.03], [-0.74, 6.37, 30.76], [4.48, 2.59, 6.74], [-0.0, 7.77, 7.44], [6.73, 1.3, 8.44], [0.0, 7.77, 10.24], [6.73, 1.29, 11.18], [4.48, 2.59, 12.08], [6.73, 1.29, 13.91], [4.48, 2.59, 14.83], [4.48, 0.0, 15.74], [4.48, 2.59, 17.57], [4.48, 0.0, 18.49], [6.73, 1.29, 19.41], [4.48, 0.0, 21.24], [6.73, 1.29, 22.15], [4.48, 2.59, 23.07], [6.73, 1.29, 24.9], [4.43, 2.57, 25.76], [4.59, 0.0, 27.05], [4.88, 2.93, 28.27], [5.02, 0.86, 29.86], [8.14, 1.33, 30.76], [2.24, 6.47, 6.74], [2.24, 3.88, 7.44], [4.49, 5.18, 8.44], [2.24, 3.88, 10.24], [4.48, 5.18, 11.18], [2.24, 6.47, 12.08], [4.48, 5.18, 13.91], [2.24, 6.47, 14.83], [2.24, 3.88, 15.74], [2.24, 6.47, 17.57], [2.24, 3.88, 18.49], [4.48, 5.18, 19.41], [2.24, 3.88, 21.24], [4.48, 5.18, 22.15], [2.24, 6.47, 23.07], [4.48, 5.18, 24.9], [2.25, 6.48, 25.96], [2.18, 3.98, 27.06], [2.25, 6.48, 29.42], [1.19, 3.97, 29.89], [3.81, 3.94, 30.75], [8.22, 1.29, 43.74], [2.24, 1.29, 43.3], [-3.73, 6.47, 42.75], [7.48, 2.58, 41.1], [0.75, 1.29, 41.1], [2.99, 7.76, 41.1], [5.23, 6.47, 39.43], [8.22, 1.28, 38.89], [2.24, 1.29, 38.34], [4.48, 7.76, 36.66], [-2.24, 6.47, 36.66], [0.01, 2.58, 36.67], [2.25, 1.29, 34.99], [-3.74, 6.48, 34.45], [8.22, 1.3, 33.85], [-2.99, 5.2, 32.21], [3.67, 6.52, 32.19], [1.49, 0.05, 32.22], [3.74, 3.88, 43.74], [6.73, 3.88, 43.3], [5.24, 1.29, 42.75], [2.99, 5.17, 41.1], [5.24, 3.87, 41.1], [2.99, 2.58, 41.1], [5.23, 1.29, 39.43], [3.74, 3.87, 38.89], [6.73, 3.88, 38.34], [4.49, 2.59, 36.66], [6.73, 1.29, 36.66], [4.49, 5.17, 36.66], [-2.24, 3.88, 34.95], [5.23, 1.28, 34.45], [3.75, 3.88, 33.85], [1.47, 7.72, 32.19], [3.7, 1.25, 32.18], [5.98, 2.6, 32.25], [-0.75, 6.47, 43.74], [2.24, 6.46, 43.3], [0.75, 3.88, 42.75], [-1.49, 7.76, 41.1], [0.75, 6.46, 41.1], [-1.49, 5.17, 41.1], [0.75, 3.88, 39.43], [-0.75, 6.46, 38.89], [2.24, 6.47, 38.34], [-0.0, 5.17, 36.66], [2.25, 3.88, 36.66], [-0.0, 7.75, 36.65], [2.24, 6.47, 34.99], [0.76, 3.87, 34.45], [-0.75, 6.46, 33.85], [1.56, 2.56, 32.2], [-0.73, 3.88, 32.2], [1.55, 5.19, 32.21]], "largest_force_eV_per_A": 0.052}, "notes_on_the_results": {"warnings": ["The Fermi level has reached r²SCAN's own conduction band, whose carriers hold it back, so the barriers are less sure. The edges are read just behind the relaxed atoms.", "A negative barrier's size isn't reliable, since the edges were corrected after the charge had settled, and the k-mesh misses the band's extremum. It means that there is little or no barrier, and that the other is about the gap.", "The interface has rearranged, moving an atom of Mg in Mg₂Ge by 1.5 Å. The work includes that, and another search could end elsewhere."]}, "run_times": ["structure search with the learned potential PET-MAD and D3 (138 atoms): 235 s on 16 vCPUs (AMD EPYC).", "r²SCAN+rVV10 potentials and edges of a bulk crystal in our DFT code (3 atoms): 4 s on 16 vCPUs (AMD EPYC).", "HSE06 band edges of a bulk crystal in our DFT code (3 atoms): 9 s on 16 vCPUs (AMD EPYC).", "r²SCAN+rVV10 relaxation of a slab in our DFT code, 5 runs (54 to 138 atoms): 27 to 461 s each on 16 vCPUs (AMD EPYC).", "r²SCAN+rVV10 single point of a slab in our DFT code, 5 runs (54 to 138 atoms): 67 to 469 s each on 16 vCPUs (AMD EPYC, Intel Xeon)."]}